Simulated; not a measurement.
{"formula": "V3SiS6", "space_group": "P6_3/mcm", "property": "effective masses", "method": {"name": "r²SCAN without spin–orbit coupling or phonons, as the bare bands' conductivity masses, averaged over each edge's carriers at 300 K", "program": "The DFT code and BoltzTraP2 26.3.1", "known_error": "We have no test on magnets, whose masses depend strongly on the functional."}, "notes": ["A carrier's mass is the harmonic mean over directions.", "The distance to the next band is the least at one k-point, among the states within 0.1 eV of the edge.", "The moments are held in their order, which a real crystal may have lost at 300 K. Another order, even of nearly the same energy, can halve or double a heavy mass.", "Coordinates of k are in the reciprocal axes of the conventional cell.", "The remaining notes are on the crystal's structure and ground state.", "A non-collinear magnetic order, of which none was calculated, may be lower.", "r²SCAN can choose the wrong magnetic order, or give one to a crystal that really has none."], "caution": "Some of these results are doubtful; see the notes after them.", "values": {"electron_mass_mₑ": 1.4, "electron_masses_by_direction_mₑ": {"in the ab plane": 1.8, "along c": 1.0}, "electron_density_of_states_mass_mₑ": 2.3, "effective_density_of_conduction_states_at_300_K_per_cm3": 8.8e+19, "conduction_bottom_at": "K", "distance_to_the_next_conduction_band_of_its_spin_eV": 0.32, "hole_mass_mₑ": 2.4, "hole_masses_by_direction_mₑ": {"in the ab plane": 1.6, "along c": 26}, "hole_density_of_states_mass_mₑ": 7.5, "effective_density_of_valence_states_at_300_K_per_cm3": 5.1e+20, "valence_top_at": "near k = (0.1, 0.1, 0.47)", "distance_to_the_next_valence_band_of_its_spin_eV": 0.0}, "structure": {"cell": {"a": 5.651, "c": 11.859}, "sites": [["Si", "2b", 0, 0, 0], ["V", "2a", 0, 0, 0.25], ["V", "4c", "1/3", "2/3", 0.25], ["S", "12k", 0.3248, 0, 0.1247]], "relaxed_in": "r²SCAN", "starting_structure": "a guess, made by putting other elements into a known structure and scaling its cell"}, "ground_state": {"method": "r²SCAN", "program": "dft", "energy_above_hull_meV_per_atom": 228, "magnetic_order": "antiferromagnetic"}, "notes_on_the_results": {"notes": ["HSE06 puts the conduction bottom at Γ, so the electrons' masses may differ from these.", "HSE06 puts the valence top at Γ, so the holes' masses may differ from these.", "The gap of these bands, 0.18 eV, is well under HSE06's, 0.81, but HSE06 can overstate the gaps of such compounds, so either may be the nearer.", "The real crystal may be a metal, without these band edges.", "The remaining notes are on the crystal's structure and ground state.", "Calculated moments can open a gap as narrow as this crystal's in one that is really a metal, as r²SCAN's do in TaSe₂, though a real gap may also be wider."]}, "run_times": {"this_property": ["r²SCAN single point with band energies, 7 runs (20 atoms, 375 k-points, spin-polarised): from 24 s (bands at 1 k-point) to 2.3 min (bands at 320 k-points) on 16 vCPUs (AMD EPYC), summing to 8.6 min.", "BoltzTraP2, band interpolation and Boltzmann transport (20 atoms, 16 bands, 500 irreducible k-points): 43 s on 4 vCPUs (AMD EPYC).", "Together these used 2.3 vCPU-hours."]}}